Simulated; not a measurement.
{"series": "Adsorption of the hydrides of Si, P, S and Cl on β-Si₃N₄(0001) with 6.0 Si–H and 6.0 NH per nm²", "what_changes": "the element", "about": "These values are gathered from the members' own records, and the series may have further members that aren't given here. A pair of members is compared in the methods that have both. The methods disagree on it if two put it in opposite orders, each by more than any stated margin, and it's otherwise too close to tell if one is within that margin. Signs are counted likewise. A percentage is null where the mean size is within the margin. Agreement between methods doesn't show that they're right.", "quantities": [{"quantity": "adsorption energy, in eV", "methods_and_checks": ["Plane-wave PAW DFT, with one adsorbate in a periodic slab's cell. A learned potential proposed the poses, r²SCAN+rVV10 relaxed the best, and the other functionals took its lowest structure, which they relaxed again on metals and left as it was elsewhere, so another form may be lower in them. Each value is for the lowest structure found in which the adsorbate stays whole, counted from the clean slab and the free adsorbate, and is negative for binding. A member that reacted in every start, or in effect in its lowest structure, is missing. Reactions weren't searched for and no barrier was calculated, so a member with no remark on a lower product may be only metastable too. Members can also differ in their cell, as each one's coverage shows, and unlike surfaces in their slab's thickness and in how fully they're ended."], "members": [{"member": "SiH4", "note": "0.7 per nm²; no bond to the surface; its class is unchecked against measurements", "r²SCAN+rVV10": -0.22, "rev-vdW-DF2": -0.21, "RPBE-D3": -0.25, "HSE06-D3": -0.31, "ωB97M-V": -0.27}, {"member": "PH3", "note": "0.7 per nm²; no bond to the surface; its class is unchecked against measurements", "r²SCAN+rVV10": -0.27, "rev-vdW-DF2": -0.27, "RPBE-D3": -0.28, "HSE06-D3": -0.36, "ωB97M-V": -0.3}, {"member": "H2S", "note": "0.7 per nm²; no bond to the surface; its class is unchecked against measurements", "r²SCAN+rVV10": -0.27, "rev-vdW-DF2": -0.25, "RPBE-D3": -0.29, "HSE06-D3": -0.33, "ωB97M-V": -0.29}, {"member": "HCl", "note": "0.7 per nm²; hydrogen-bonded; its class is unchecked against measurements", "r²SCAN+rVV10": -0.34, "rev-vdW-DF2": -0.33, "RPBE-D3": -0.35, "HSE06-D3": -0.36, "ωB97M-V": -0.27}], "agreement": {"margin": 0.05, "all methods": {"on_each_member's_sign": {"agree": 4, "disagree": 0}, "on_each_pair's_order": {"agree": 0, "disagree": 0, "too_close_to_tell": 6}}, "rev-vdW-DF2 against r²SCAN+rVV10": {"on_each_member's_sign": {"agree": 4, "disagree": 0}, "on_each_pair's_order": {"agree": 3, "disagree": 0, "too_close_to_tell": 3}, "mean_difference": 0.01, "mean_absolute_difference_as_percent_of_the_mean_size": 3.6, "mean_absolute_difference_in_changes_between_members_as_percent_of_their_mean_size": 16.7}, "RPBE-D3 against r²SCAN+rVV10": {"on_each_member's_sign": {"agree": 4, "disagree": 0}, "on_each_pair's_order": {"agree": 3, "disagree": 0, "too_close_to_tell": 3}, "mean_difference": -0.0175, "mean_absolute_difference_as_percent_of_the_mean_size": 6.4, "mean_absolute_difference_in_changes_between_members_as_percent_of_their_mean_size": 19.4}, "HSE06-D3 against r²SCAN+rVV10": {"on_each_member's_sign": {"agree": 4, "disagree": 0}, "on_each_pair's_order": {"agree": 0, "disagree": 0, "too_close_to_tell": 6}, "mean_difference": -0.065, "mean_absolute_difference_as_percent_of_the_mean_size": 23.6, "mean_absolute_difference_in_changes_between_members_as_percent_of_their_mean_size": 66.7}, "ωB97M-V against r²SCAN+rVV10": {"on_each_member's_sign": {"agree": 4, "disagree": 0}, "on_each_pair's_order": {"agree": 0, "disagree": 0, "too_close_to_tell": 6}, "mean_difference": -0.0075, "mean_absolute_difference_as_percent_of_the_mean_size": 15.5, "mean_absolute_difference_in_changes_between_members_as_percent_of_their_mean_size": 102.8}}}]}